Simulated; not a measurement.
{"material": "amorphous Si₉₄Ti₆ oxide", "family": "silicate, aluminate and oxynitride glasses", "design": {"Al": 0, "Mg": 0, "Sr": 0, "La": 0, "Y": 0, "Sc": 0, "Ta": 0, "Ti": 6, "nitrogen": 0}, "nominal_atomic_percent": {"Si": 31.33, "Ti": 2.0, "O": 66.67}, "method": "One small cell of this glass, which a learned potential quenched from the melt. r²SCAN in the DFT code relaxed the atoms without spin, in a cell whose volume the potential had set, and HSE06 was run on the result. A gap lies between a cell's highest filled and lowest empty levels at Γ, so tail and defect states count. The formation energy is from the elements' crystals and O₂ and N₂ molecules, with no correction. The quench is many orders of magnitude faster than any real melt's, and the glass has no hydrogen or pores, so a deposited film may be denser or lighter. This composition may crystallise or unmix when it is really melted.", "check_against_measurements": "None of these values has been checked against measurements.", "atoms_in_the_cell": {"O": 54, "Si": 25, "Ti": 2}, "shows_crystalline_order": false, "formation_energy_ev_per_atom": -2.939, "r2scan_gap_ev": 4.254, "hse06_gap_ev": 5.622, "relaxation": {"converged": true, "steps": 6, "energy_change_ev": -0.069, "largest_force_left_ev_per_angstrom": 0.039}, "structure_from_the_learned_potential": {"cubic_cell_side_angstrom": 10.743, "positions_angstrom": {"O": [[1.292, 0.41, 9.385], [4.663, 9.516, 2.89], [8.646, 10.028, 3.194], [9.532, 5.752, 7.926], [1.725, 5.272, 10.261], [1.41, 5.429, 4.096], [8.752, 5.797, 5.509], [9.794, 9.119, 5.215], [0.098, 2.968, 4.163], [2.425, 2.89, 9.335], [0.197, 2.392, 8.055], [9.387, 2.592, 1.86], [6.873, 5.822, 3.359], [9.756, 0.736, 6.452], [5.594, 8.453, 9.257], [10.409, 7.194, 10.006], [8.985, 7.329, 3.421], [3.196, 5.863, 6.052], [9.133, 3.416, 6.524], [3.888, 10.314, 9.55], [7.767, 7.813, 8.178], [8.461, 1.858, 4.164], [10.024, 9.114, 7.776], [1.882, 9.022, 0.71], [3.44, 8.49, 6.312], [1.097, 7.363, 6.108], [4.248, 4.761, 9.778], [0.564, 4.867, 6.377], [7.207, 10.689, 5.401], [8.978, 4.518, 3.376], [8.368, 1.817, 8.438], [3.251, 3.441, 0.997], [4.153, 1.462, 2.48], [6.093, 1.781, 7.071], [0.248, 8.913, 2.818], [1.956, 8.453, 8.447], [4.939, 4.146, 2.858], [4.755, 0.586, 4.936], [1.236, 9.983, 6.362], [6.471, 5.853, 9.159], [4.902, 6.829, 2.027], [0.239, 2.36, 10.661], [5.354, 10.07, 7.234], [5.462, 6.935, 7.025], [4.798, 7.371, 4.501], [0.858, 3.981, 1.946], [6.275, 4.893, 0.805], [6.497, 0.631, 2.951], [0.82, 6.711, 1.499], [2.664, 7.881, 2.971], [6.321, 0.466, 9.36], [2.67, 3.185, 3.624], [9.977, 4.825, 0.259], [6.336, 3.178, 9.426]], "Si": [[1.064, 2.008, 9.338], [1.603, 5.875, 5.656], [9.367, 2.96, 3.45], [5.756, 5.432, 2.258], [10.338, 9.984, 6.446], [6.76, 1.846, 8.588], [0.374, 6.003, 0.115], [9.536, 2.072, 7.346], [2.878, 4.112, 10.305], [4.273, 7.933, 3.072], [6.283, 7.25, 8.391], [3.798, 3.051, 2.468], [8.382, 5.907, 3.924], [9.678, 4.94, 6.556], [4.956, 0.326, 3.317], [4.257, 7.129, 5.99], [1.398, 8.131, 1.995], [5.839, 0.433, 6.157], [1.251, 3.913, 3.504], [9.618, 8.811, 3.656], [7.757, 0.417, 3.926], [10.432, 3.428, 0.96], [5.854, 4.633, 9.991], [1.93, 8.592, 6.823], [5.32, 10.013, 8.866]], "Ti": [[9.509, 7.491, 8.45], [2.225, 9.673, 9.786]]}}, "structure_relaxed_by_dft": {"cubic_cell_side_angstrom": 10.743, "positions_angstrom": {"O": [[1.279, 0.419, 9.378], [4.637, 9.52, 2.923], [8.648, 10.017, 3.194], [9.519, 5.759, 7.895], [1.718, 5.244, 10.284], [1.379, 5.436, 4.121], [8.78, 5.765, 5.47], [9.788, 9.09, 5.227], [0.092, 2.965, 4.147], [2.465, 2.879, 9.317], [0.208, 2.404, 8.051], [9.416, 2.572, 1.824], [6.878, 5.823, 3.355], [9.749, 0.715, 6.488], [5.578, 8.457, 9.244], [10.446, 7.188, 9.976], [9.0, 7.318, 3.406], [3.189, 5.857, 6.045], [9.12, 3.393, 6.54], [3.868, 10.306, 9.537], [7.765, 7.833, 8.181], [8.452, 1.859, 4.108], [10.057, 9.084, 7.78], [1.892, 9.033, 0.725], [3.426, 8.467, 6.351], [1.087, 7.338, 6.156], [4.247, 4.774, 9.763], [0.566, 4.827, 6.381], [7.203, 10.722, 5.388], [9.007, 4.521, 3.301], [8.371, 1.811, 8.467], [3.259, 3.448, 0.998], [4.154, 1.471, 2.487], [6.114, 1.789, 7.077], [0.261, 8.919, 2.844], [1.943, 8.47, 8.472], [4.941, 4.148, 2.867], [4.761, 0.606, 4.937], [1.238, 9.969, 6.351], [6.485, 5.86, 9.17], [4.891, 6.831, 2.046], [0.283, 2.412, 10.648], [5.363, 10.085, 7.228], [5.471, 6.92, 7.03], [4.793, 7.377, 4.516], [0.857, 4.006, 1.95], [6.254, 4.903, 0.807], [6.489, 0.612, 2.935], [0.801, 6.733, 1.493], [2.653, 7.872, 2.982], [6.29, 0.478, 9.363], [2.669, 3.21, 3.621], [9.964, 4.844, 0.268], [6.336, 3.189, 9.426]], "Si": [[1.094, 2.019, 9.327], [1.594, 5.86, 5.681], [9.379, 2.951, 3.404], [5.744, 5.434, 2.263], [10.349, 9.962, 6.455], [6.755, 1.851, 8.599], [0.374, 6.003, 0.115], [9.536, 2.059, 7.373], [2.887, 4.105, 10.303], [4.262, 7.935, 3.089], [6.283, 7.254, 8.397], [3.796, 3.058, 2.473], [8.4, 5.889, 3.891], [9.68, 4.915, 6.54], [4.949, 0.333, 3.322], [4.249, 7.12, 6.007], [1.398, 8.145, 1.992], [5.84, 0.455, 6.154], [1.244, 3.93, 3.509], [9.617, 8.801, 3.656], [7.751, 0.412, 3.908], [10.447, 3.452, 0.952], [5.845, 4.639, 9.993], [1.911, 8.583, 6.849], [5.305, 10.017, 8.857]], "Ti": [[9.505, 7.48, 8.442], [2.206, 9.686, 9.793]]}}, "run_times": ["a learned potential's quench at 7 K/ps in LAMMPS, 4 melts to a run, 4 runs (399 atoms): 3,126 to 3,178 s each on 4 vCPUs (Intel Xeon).", "a learned potential's quench of 6 small cells in LAMMPS (81 atoms): 184 s on 4 vCPUs (AMD EPYC).", "r²SCAN relaxation, 6 runs (81 atoms): 21 to 57 s each on 16 vCPUs (AMD EPYC).", "r²SCAN single point, 6 runs (81 atoms): 6 to 12 s each on 16 vCPUs (AMD EPYC, Intel Xeon).", "HSE06 single point, 6 runs (81 atoms): 14 to 21 s each on 16 vCPUs (AMD EPYC)."]}